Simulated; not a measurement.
{"subject": "a clean grain boundary", "material": "Si (diamond)", "boundary": "Σ83 (119)[1-10] symmetric tilt boundary", "method": "Plane-wave PAW DFT in our DFT code, at 0 K, without vibrations or spin–orbit coupling. The cell is a periodic bicrystal of 208 atoms, with two equivalent boundaries about 16 Å apart. r²SCAN relaxed its atoms (to 0.01 eV/Å, from a shaken start in place of the program's test for saddles) and its third vector, with the other two held at r²SCAN's bulk lattice. The boundary's energy is the bicrystal's excess over the perfect crystal, on the same k-points in the plane. The work of separation is the energy to part one boundary into two faces in the same repeat, so it has no plastic work and no larger reconstruction. The faces are as the cut leaves them, and may keep part of the boundary. r²SCAN relaxed the faces on a coarser mesh, and their energy is on the bicrystal's. The values in HSE06 and PBEsol are single points on r²SCAN's structures, scaled evenly to each method's own bulk volume. The bicrystal's mesh has 3 k-points, a Gaussian smearing of 0.01 eV is extrapolated to none, and the smooth cutoff's middle is 450 eV in r²SCAN, 300 eV in HSE06 and 450 eV in PBEsol. The search for lower electronic states was on for these energies.", "search": "Potentials only proposed the structures. 6,912 trials, many with annealing, varied the grains' slide and the boundary's number of atoms, in repeats of up to 2 coincidence cells. Most ran on Tersoff's and Kumagai's potentials for silicon, scaled to this lattice, and the learned potential PET-MAD ranked the best. The first two searches, which were independent, did not end on the same energy. r²SCAN relaxed 4 candidates, and this is the lowest that ended soundly, or the simplest within 0.003 J/m² plus 0.7% of it. The cut is the weakest that the potential found among 128 flat and wavy ones, with the two weakest compared in r²SCAN.", "lab_check": "Our energies of semiconductors' boundaries have no lab check, as we found no usable measurement in Si or Ge.", "our_tests": "These are of samples from all our crystals. Of 62 boundaries searched again, about three times as long and from other seeds, 4 fell by 3 to 5% in energy and no other by over 1%. In 30, grains 1.7 times as thick changed the energy by 1.3% on average (at most 6.5%), and the excess volume by 0.03 Å (10% of its mean). Relaxing 13 again, with no symmetry and the program's own tolerances and test for saddles, left 12 within 0.5%, while one grain of the other transformed. On six, VASP's r²SCAN was within 3% of our DFT code's in the work of separation, and in the energy within 4%, or 0.003 J/m² for a twin of 0.02.", "doubts": ["Its work of separation is an upper bound, as a larger repeat or a further search may find a weaker cut.", "Some of these results are doubtful; see the notes after them."], "geometry": {"relation": "The upper grain is the lower one turned by 180° about the boundary's normal.", "disorientation_deg": 17.9, "lower_grain's_directions": {"x": "[1-10]", "y": "[99-2]"}, "r²SCAN_lattice_constants_A": [5.444, 5.444, 5.444], "in_series": ["symmetric tilt about [1-10], at 17.9° (the tilt angle, which is 0° on (001))"]}, "boundary_energy_J_m2": {"r²SCAN": 0.605, "HSE06": 0.591, "PBEsol": 0.506}, "work_of_separation_J_m2": {"r²SCAN": 2.48, "HSE06": 2.47, "PBEsol": 2.31}, "agreement": "The methods agree on the sign of the boundary's energy, and span 16% of r²SCAN's value. The methods agree on the sign of the work of separation, and span 7% of r²SCAN's value.", "r²SCAN_plain_faces": {"about": "r²SCAN relaxed the perfect crystal's slab, 14 Å thick or more and in its smallest repeat, at the flat cut on this plane that the potential found weakest. Where the grains' planes differ, it's the mean of their two slabs. They weren't rebuilt, and here lie well above the faces that the boundary's own cut leaves. The work to those faces is the work of that cleaving less the boundary's energy.", "work_of_cleaving_the_perfect_crystal_J_m2": 3.95, "work_of_separation_to_those_faces_J_m2": 3.34}, "r²SCAN_form": {"about": "A bond joins atoms within 2.95 Å. An atom is disturbed if its nearest shells, of twelve or more atoms, lie, as a root mean square, over a tenth of the shortest bond from their places in either grain. A hole's radius is the distance from its middle to the nearest nucleus. Counts are for one boundary.", "excess_volume_A3_per_A2": 0.17, "repeat_in_coincidence_cells": 2, "repeat's_area_A2": 135.0, "the_boundary's_plane_is": "no mirror or glide plane", "disturbed_atoms_per_nm2": 45.2, "net_bonds_missing_per_nm2": 0.0, "bonds_cut_in_separation_per_nm2": 10.4, "shortest_distances_A": {"bicrystal": {"Si–Si": 2.28}, "bulk": {"Si–Si": 2.36}}, "roomiest_hole's_radius_A": {"bicrystal": 3.01, "bulk": 2.36}}, "r²SCAN_sites": {"about": "The 12 most disturbed of the boundary's unlike sites, and then the bulk's.", "columns": ["element", "height_over_the_boundary_A", "in_each_repeat", "bonds", "shortest_bond_A", "mean_bond_A", "voronoi_volume_A3"], "rows": [["Si", 1.8, 1, 4, 2.31, 2.36, 19.9], ["Si", 2.28, 1, 4, 2.31, 2.37, 20.2], ["Si", -0.51, 1, 4, 2.32, 2.36, 20.5], ["Si", -0.77, 1, 4, 2.29, 2.33, 20.8], ["Si", -1.78, 1, 4, 2.37, 2.4, 22.3], ["Si", -1.79, 1, 4, 2.38, 2.41, 22.5], ["Si", 0.43, 1, 4, 2.36, 2.38, 22.3], ["Si", 0.42, 1, 4, 2.36, 2.38, 22.4], ["Si", -0.28, 1, 4, 2.34, 2.37, 19.9], ["Si", -2.78, 1, 4, 2.29, 2.35, 20.3], ["Si", -2.63, 1, 4, 2.35, 2.37, 21.3], ["Si", -0.41, 1, 4, 2.34, 2.36, 20.1], ["Si", "bulk", null, 4, 2.36, 2.36, 20.2]]}, "band_edges_eV": {"about": "The bicrystal's levels are of its sampled k-points alone, which can miss their extremes by tenths of an eV, and a level within about 0.05 eV of an edge can't be told from it. The grains' edges are the perfect crystal's, aligned by the potentials at the atoms in their middles, and where the grains differ, the edge nearer to midgap is taken, and their offset alone narrows the cell's gap. A level beyond its edge, or a gap wider than the crystal's, comes from that sampling or the thin grains, and means only that no level was found in the gap there.", "r²SCAN": {"gap": 1.08, "the_perfect_crystal's_gap": 0.8, "highest_filled_level_over_the_valence_edge": -0.13, "lowest_empty_level_over_the_conduction_edge": 0.15}, "HSE06": {"gap": 1.44, "the_perfect_crystal's_gap": 1.14, "highest_filled_level_over_the_valence_edge": -0.12, "lowest_empty_level_over_the_conduction_edge": 0.18}, "PBEsol": {"gap": 0.79, "the_perfect_crystal's_gap": 0.49, "highest_filled_level_over_the_valence_edge": -0.14, "lowest_empty_level_over_the_conduction_edge": 0.15}}, "r²SCAN_other_forms": [{"repeat_in_coincidence_cells": 2, "boundary_energy_J_m2": 0.641, "excess_volume_A3_per_A2": 0.21}, {"repeat_in_coincidence_cells": 2, "boundary_energy_J_m2": 0.655, "excess_volume_A3_per_A2": 0.21}], "r²SCAN_structure": {"about": "The relaxed bicrystal, in Cartesian Å. One boundary lies at z = 15.71, and the other at about 0.", "cell": [[7.699, 0.0, 0.0], [-1.925, 17.536, 0.0], [0.0, 0.0, 31.414]], "atoms": ["Si 0.07 9.50 0.42", "Si 3.78 9.52 0.43", "Si 2.06 0.98 0.55", "Si 5.78 4.96 0.58", "Si 5.92 1.06 0.62", "Si 1.94 4.89 0.64", "Si 0.03 11.85 0.94", "Si 3.82 11.87 0.98", "Si 0.55 16.34 1.39", "Si 5.77 8.74 1.47", "Si 1.92 8.77 1.68", "Si -1.61 15.43 1.80", "Si 5.77 2.98 1.91", "Si 1.94 2.85 1.95", "Si 5.79 12.10 2.24", "Si 4.43 16.98 2.28", "Si 1.93 12.24 2.30", "Si 5.77 6.57 2.35", "Si 1.93 6.54 2.41", "Si 2.25 16.26 2.96", "Si -0.03 2.72 3.27", "Si 3.87 2.63 3.29", "Si 5.76 10.12 3.37", "Si 1.90 10.26 3.47", "Si 5.86 13.95 3.63", "Si -0.02 6.39 3.79", "Si 2.01 14.07 3.79", "Si 3.86 6.36 3.80", "Si 7.42 0.54 4.16", "Si 3.78 0.50 4.41", "Si 3.86 10.07 4.71", "Si -0.04 10.07 4.71", "Si -0.02 4.33 4.93", "Si 3.85 4.29 4.95", "Si 0.03 13.89 5.06", "Si 3.95 13.89 5.08", "Si 1.72 0.17 5.49", "Si -0.01 7.95 5.60", "Si 3.84 7.94 5.61", "Si 5.71 0.28 5.74", "Si -0.01 11.84 6.23", "Si 3.90 11.83 6.26", "Si 1.89 4.05 6.26", "Si 5.78 4.06 6.29", "Si -0.05 15.62 6.64", "Si 3.85 15.62 6.69", "Si 1.91 7.78 6.95", "Si 5.77 7.79 6.96", "Si 1.80 1.86 7.18", "Si 5.76 1.94 7.34", "Si 1.92 11.63 7.55", "Si 5.80 11.62 7.62", "Si 1.89 5.69 7.96", "Si 5.78 5.71 7.97", "Si 1.88 15.38 8.00", "Si 5.77 15.38 8.05", "Si 3.75 1.61 8.50", "Si 1.90 9.52 8.60", "Si 5.80 9.50 8.64", "Si -0.02 1.69 8.67", "Si 1.87 13.31 9.19", "Si 3.83 5.49 9.23", "Si 5.76 13.31 9.23", "Si -0.01 5.54 9.33", "Si 1.90 17.06 9.64", "Si 5.77 17.08 9.67", "Si 3.83 9.37 9.95", "Si 0.01 9.30 10.05", "Si 3.78 3.30 10.08", "Si -0.01 3.42 10.28", "Si 3.80 13.13 10.54", "Si -0.03 13.04 10.61", "Si 3.82 7.21 10.83", "Si 3.83 16.85 10.99", "Si -0.01 16.84 11.01", "Si 0.02 7.17 11.08", "Si 5.68 3.15 11.43", "Si 1.97 3.19 11.51", "Si 3.83 11.07 11.68", "Si -0.01 10.95 11.80", "Si -0.05 14.76 12.19", "Si 3.78 14.79 12.19", "Si 5.66 7.02 12.25", "Si 2.03 6.95 12.34", "Si 5.76 1.09 12.50", "Si 1.91 1.09 12.52", "Si 5.09 4.86 12.92", "Si 2.69 4.79 13.07", "Si 5.69 10.81 13.15", "Si 1.97 10.80 13.16", "Si 5.71 14.59 13.56", "Si 1.85 14.57 13.57", "Si 3.84 0.91 13.79", "Si -0.01 0.98 13.84", "Si 5.08 8.62 13.92", "Si 2.62 8.61 13.93", "Si 1.93 12.54 14.87", "Si 5.74 12.56 14.87", "Si 5.88 4.11 14.94", "Si 5.67 16.47 14.96", "Si 1.79 16.45 14.97", "Si 2.21 3.91 15.19", "Si 0.12 2.84 15.29", "Si 4.19 2.56 15.43", "Si 5.71 8.04 16.13", "Si 2.00 8.02 16.13", "Si 3.72 16.56 16.26", "Si 0.00 12.58 16.29", "Si -0.15 16.47 16.33", "Si 3.83 12.65 16.34", "Si 5.74 5.68 16.65", "Si 1.95 5.67 16.69", "Si 5.22 1.19 17.10", "Si 0.01 8.80 17.17", "Si 3.85 8.77 17.39", "Si 7.39 2.11 17.50", "Si 0.00 14.56 17.61", "Si 3.83 14.68 17.66", "Si -0.02 5.44 17.95", "Si 1.34 0.56 17.99", "Si 3.85 5.29 18.01", "Si 0.01 10.97 18.06", "Si 3.85 10.99 18.12", "Si 3.52 1.27 18.67", "Si 5.80 14.82 18.97", "Si 1.91 14.90 19.00", "Si 0.01 7.42 19.07", "Si 3.87 7.28 19.18", "Si -0.08 3.59 19.34", "Si 5.79 11.15 19.49", "Si 3.76 3.46 19.50", "Si 1.92 11.18 19.51", "Si -1.65 16.99 19.87", "Si 1.99 17.03 20.12", "Si 1.92 7.47 20.41", "Si 5.81 7.46 20.41", "Si 5.79 13.20 20.64", "Si 1.93 13.25 20.66", "Si 5.74 3.65 20.76", "Si 1.82 3.65 20.78", "Si 4.06 17.36 21.20", "Si 5.79 9.58 21.31", "Si 1.93 9.59 21.32", "Si 0.07 17.26 21.45", "Si 5.79 5.69 21.94", "Si 1.87 5.71 21.96", "Si 3.88 13.49 21.97", "Si 0.00 13.48 22.00", "Si 5.83 1.92 22.35", "Si 1.92 1.92 22.40", "Si 3.87 9.75 22.66", "Si 0.00 9.74 22.67", "Si 3.97 15.68 22.88", "Si 0.02 15.60 23.05", "Si 3.85 5.91 23.26", "Si -0.03 5.91 23.32", "Si 3.89 11.84 23.66", "Si 0.00 11.83 23.68", "Si 3.89 2.16 23.71", "Si 0.01 2.15 23.76", "Si 2.02 15.93 24.20", "Si 3.87 8.01 24.31", "Si -0.02 8.03 24.35", "Si 5.79 15.84 24.38", "Si 3.91 4.23 24.90", "Si 1.95 12.05 24.93", "Si 0.01 4.22 24.94", "Si 5.79 12.00 25.04", "Si 3.88 0.47 25.35", "Si 0.01 0.46 25.37", "Si 1.95 8.16 25.66", "Si 5.76 8.24 25.76", "Si 1.99 14.23 25.78", "Si 5.78 14.11 25.99", "Si 1.97 4.41 26.25", "Si 5.80 4.49 26.31", "Si 1.96 10.32 26.54", "Si 1.94 0.69 26.70", "Si 5.79 0.70 26.72", "Si 5.76 10.37 26.78", "Si 0.10 14.38 27.14", "Si 3.81 14.35 27.22", "Si 1.95 6.47 27.38", "Si 5.79 6.59 27.50", "Si 5.83 2.77 27.90", "Si 1.99 2.74 27.90", "Si 0.11 10.51 27.96", "Si 3.75 10.59 28.04", "Si 0.01 16.45 28.21", "Si 3.86 16.44 28.22", "Si 0.68 12.67 28.63", "Si 3.09 12.74 28.78", "Si 0.08 6.72 28.86", "Si 3.80 6.74 28.87", "Si 0.06 2.95 29.26", "Si 3.92 2.97 29.28", "Si 1.93 16.62 29.50", "Si 5.79 16.56 29.55", "Si 0.70 8.92 29.62", "Si 3.16 8.92 29.63", "Si 3.85 5.00 30.58", "Si 0.04 4.97 30.58", "Si -0.10 13.42 30.65", "Si 0.11 1.06 30.67", "Si 3.99 1.09 30.68", "Si 3.57 13.62 30.90", "Si 5.66 14.69 31.00", "Si 1.59 14.98 31.13"]}, "notes_on_the_results": {"doubts": ["Few or none of the search's random starts led straight to this form, so a lower one may well exist.", "The grains are distorted even in their middles (an atom's neighbours lie up to 0.18 Å from their places), so the two boundaries interact. ", "Its other forms may differ from it only in their grains' thickness.", "In r²SCAN the cleaved cell is spin-polarised."]}, "run_times": ["search for the boundary's low forms, on Tersoff's potential for silicon (in LAMMPS) and the learned potential PET-MAD, 3 runs: 1,089 to 1,464 s each on 16 vCPUs (AMD EPYC).", "search for the boundary's low forms, on Kumagai's potential for silicon (in LAMMPS) and the learned potential PET-MAD, 3 runs: 1,146 to 1,459 s each on 16 vCPUs (AMD EPYC).", "r²SCAN relaxation of the bulk, in our DFT code (2 atoms): 4 s on 16 vCPUs (AMD EPYC).", "r²SCAN relaxation of one form of the boundary, with single points of it and of the perfect crystal, in our DFT code, 4 runs (208 atoms): 107 to 245 s each on 16 vCPUs (AMD EPYC, Intel Xeon).", "r²SCAN single points of the bicrystal and the perfect crystal, in our DFT code, 3 runs (208 atoms): 118 to 252 s each on 32 vCPUs (AMD EPYC, AMD EPYC 9755).", "search for the weakest cut, on the learned potential PET-MAD (208 atoms): 385 s on 16 vCPUs (AMD EPYC).", "r²SCAN relaxation and single point of the cleaved cell, in our DFT code, 2 runs (208 atoms): 1,142 to 1,392 s each on 32 vCPUs (Intel Xeon).", "HSE06 relaxation of the bulk, in our DFT code (2 atoms): 17 s on 16 vCPUs (AMD EPYC).", "HSE06 single points of the bicrystal and the perfect crystal, in our DFT code (208 atoms): 35 s on one H100.", "HSE06 single point of the cleaved cell, in our DFT code (208 atoms): 81 s on one H100.", "PBEsol relaxation of the bulk, in our DFT code (2 atoms): 4 s on 16 vCPUs (AMD EPYC).", "PBEsol single points of the bicrystal and the perfect crystal, in our DFT code (208 atoms): 272 s on 16 vCPUs (Intel Xeon).", "PBEsol single point of the cleaved cell, in our DFT code (208 atoms): 288 s on 32 vCPUs (Intel Xeon).", "search for the perfect crystal's weakest flat cut, on the learned potential PET-MAD (48 atoms): 44 s on 8 vCPUs (AMD EPYC).", "r²SCAN relaxation and single point of the cleaved cell, in our DFT code (48 atoms): 701 s on 16 vCPUs (Intel Xeon 6975P-C)."]}